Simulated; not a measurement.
{"material": "I4/mmm Ca₂ZnN₂(001) on I-42d MgGeP₂(001)", "family": "junctions of semiconductors and insulators", "design": {"substrate": "MgGeP2", "film": "Ca2ZnN2", "fit": 1}, "method": "One abrupt interface between two stoichiometric slabs in vacuum, at 0 K, with the film strained to the substrate. Indices are on the axes of each space group's standard setting. Each crystal was relaxed beforehand in r²SCAN+rVV10 in VASP. The learned potential PET-MAD ranked its faces and endings, and with D3 chose the arrangement, and but for magnetic metals and some other magnets set the film's thinning and inner displacements and each slab's far face, which DFT holds as they are. r²SCAN+rVV10 in our DFT code (PAW, 480 eV, dipole correction) relaxed up to 6 Å on each side of the interface, and the same atoms of each slab alone, for up to three pairs of endings. The values are those of the pair with the highest work of separation less the cost of its two cuts, which is the potential's less what the bare slabs gain in DFT. Band edges are those of the unstrained bulk crystals in HSE06, plus any spin–orbit shift from r²SCAN in VASP, lined up by the atoms' potentials in each slab's middle, and followed to the interface along any field there.", "check_against_measurements": {"summary": "The valence offsets were compared with published measurements on 103 pairs, whatever face was measured, and the conduction offsets on 40, many of them derived from measured gaps. They were 0.91 and 0.93 eV off (root mean square). Half of the valence offsets were within 0.38 eV, but 19 missed by over 1 eV, and the worst by 3.9 eV. Sorted afterwards, those with a face that is said to be made neutral by a partly filled plane, or with a warning of a field, did no better than predicting no change, and those with a gap of over 6 eV were about 1.2 eV off. The work and the dipole are unchecked. About a fifth of the library was added after this comparison: most of its magnets, ordered alloys and semimetals, every crystal of over 24 atoms, and those with Pr, Nd or a noble gas.", "properties": {"valence offset": {"bar": "missed, with a mean error in a change of 0.92 eV, against a bar of 0.35 and 1.76 for predicting no change", "least_change_taken_as_resolved": "0.95 eV"}, "conduction offset": {"bar": "missed, with a mean error in a change of 0.70 eV, against a bar of 0.35 and 1.42 for predicting no change", "least_change_taken_as_resolved": "0.95 eV"}}}, "known_limit": "Our DFT code often warns that a k-mesh, which is shifted off Γ, lacks the crystal's symmetry. For 107 bulk crystals with that warning, the HSE06 gaps were within 0.1 eV of VASP's. Its effect on the slabs is untested.", "warnings": ["Nothing tests how far the two crystals would react in time, or whether this interface could be grown. Other faces, endings or oxygen contents can give very different values."], "caution": "Some of these results are doubtful; see the notes after them.", "substrate": {"formula": "MgGeP2", "space_group": "I-42d", "lattice_lengths_A": [5.746, 5.746, 10.588], "face": "(001)", "cells_in_the_ending": 1, "outer_planes_before_relaxing": "P, MgGe at 1.3 Å, P₂ at 2.6 Å (the cut goes through a plane of P₂, and leaves it partly filled, with P)", "on_the_relaxed_bare_face": "each element's outermost atom lies at a depth of 0.0 Å for P, 1.3 Å for Mg and 1.4 Å for Ge", "hse06_gap_eV": 2.09, "r2scan_rvv10_gap_without_spin_orbit_coupling_eV": 1.67, "spin_orbit_coupling_included": true, "bare_ionisation_energy_eV": 5.46, "bare_electron_affinity_eV": 3.37}, "film": {"formula": "Ca2ZnN2", "space_group": "I4/mmm", "lattice_lengths_A": [3.563, 3.563, 12.53], "face": "(001)", "cells_in_the_ending": 1, "outer_planes_before_relaxing": "CaN, Zn at 2.0 Å", "on_the_relaxed_bare_face": "each element's outermost atom lies at a depth of 0.0 Å for Ca, 0.2 Å for N and 2.0 Å for Zn", "note": "The lattice lengths are the unstrained crystal's, and the bare levels the strained film's.", "hse06_gap_eV": 1.6, "r2scan_rvv10_gap_without_spin_orbit_coupling_eV": 0.94, "spin_orbit_coupling_included": true, "bare_ionisation_energy_eV": 2.73, "bare_electron_affinity_eV": 1.13}, "fit": "5 cells of Ca₂ZnN₂(001) on 2 of MgGeP₂(001), with [120] along [110], in 66.0 Å² and 156 atoms; the film is strained by +2.0% and +2.0% in the plane and −0.7% along its normal", "values": {"valence_offset_eV": -0.25, "conduction_offset_eV": -0.73, "work_of_separation_J_per_m2": 1.28, "shortest_distance_across_A": 1.71, "interface_dipole_eV": -2.98, "alignment": "staggered (type II), with the lower conduction edge in Ca₂ZnN₂ and the higher valence edge in MgGeP₂"}, "standard_errors": {}, "definitions": {"valence_offset_eV": "The film's valence edge less the substrate's.", "conduction_offset_eV": "The film's conduction edge less the substrate's.", "work_of_separation_J_per_m2": "The energy to part the interface into two relaxed slabs, with the film still strained.", "shortest_distance_across_A": "The shortest distance between an atom of the substrate and one of the film.", "interface_dipole_eV": "How far joining raises the film's levels against the substrate's, from where a common vacuum level puts them."}, "search": ["the learned potential PET-MAD, with D3's dispersion, relaxed 32 placings, and has a work of separation of 1.35 J/m² for this one", "MgGeP₂ ends, before relaxing and in one cell of its face, in P, MgGe at 1.3 Å, P₂ at 2.6 Å (the cut goes through a plane of P₂, and leaves it partly filled, with P)", "Ca₂ZnN₂ ends, before relaxing and in one cell of its face, in CaN, Zn at 2.0 Å"], "other_endings": [], "bonding": "shortest distance across 1.71 Å (N–P, the film's atom first); contacts within 1.17 times their covalent radii and 0.7 Å of both atoms' shortest: N–P 3.0 per nm² at 1.71–1.74 Å, N–Mg 1.5 per nm² at 2.26 Å, Ca–Ge 4.5 per nm² at 3.12–3.35 Å, Ca–Mg 1.5 per nm² at 3.16 Å, Ca–P 1.5 per nm² at 3.26 Å", "structure": {"cell_A": [[5.746, 5.746, 0.0], [-5.746, 5.746, 0.0], [0.0, 0.0, 56.0]], "symbols": "P Mg Ge P P Mg Ge P P Mg Ge P P Mg Ge P P Mg Ge P P Mg Ge P P Mg Ge P P Mg Ge P P Mg Ge P P Mg Ge P P Mg Ge P P Mg Ge P P Mg Ge P P Mg Ge P Ca N Zn N Ca Ca N Zn N Ca Ca N Zn N Ca Ca N Zn N Ca Ca N Zn N Ca Ca N Zn N Ca Ca N Zn N Ca Ca N Zn N Ca Ca N Zn N Ca Ca N Zn N Ca Ca N Zn N Ca Ca N Zn N Ca Ca N Zn N Ca Ca N Zn N Ca Ca N Zn N Ca Ca N Zn N Ca Ca N Zn N Ca Ca N Zn N Ca Ca N Zn N Ca Ca N Zn N Ca", "substrate_atoms": 56, "positions_from_the_learned_potential_A": [[1.78, 5.03, 6.68], [2.58, 3.06, 7.97], [-5.31, 5.41, 8.32], [1.27, 1.48, 9.46], [-1.27, 9.96, 9.36], [-2.8, 5.75, 10.7], [-0.02, 2.87, 10.82], [-1.44, 7.34, 12.12], [1.46, 4.16, 12.07], [0.0, 0.0, 13.42], [2.87, 2.87, 13.42], [4.14, 4.31, 14.74], [-4.14, 7.18, 14.74], [0.0, 2.87, 16.06], [-2.87, 5.75, 16.06], [1.44, 4.48, 17.39], [-1.44, 7.01, 17.39], [2.87, 2.87, 18.71], [0.0, 0.0, 18.71], [1.24, 1.44, 20.06], [-1.34, 10.12, 19.96], [-2.93, 5.55, 21.14], [0.03, 2.85, 21.53], [-1.46, 7.25, 22.2], [1.56, 4.08, 22.85], [-4.84, 6.24, 24.52], [-3.04, 7.91, 23.68], [-1.16, 8.04, 25.25], [-3.96, 5.03, 6.68], [2.58, 8.8, 7.97], [0.43, 5.41, 8.32], [1.27, 7.23, 9.46], [-1.27, 4.21, 9.36], [2.94, 5.75, 10.7], [-0.02, 8.61, 10.82], [-1.44, 1.6, 12.12], [1.46, 9.91, 12.07], [0.0, 5.75, 13.42], [-2.87, 2.87, 13.42], [-1.61, 4.31, 14.74], [1.61, 7.18, 14.74], [0.0, 8.62, 16.06], [2.87, 5.75, 16.06], [-4.31, 4.48, 17.39], [4.31, 7.01, 17.39], [-2.87, 2.87, 18.71], [0.0, 5.75, 18.71], [1.31, 7.15, 20.08], [-1.18, 4.18, 20.01], [3.03, 5.79, 21.56], [-0.01, 8.73, 21.18], [-1.25, 1.55, 23.11], [1.4, 9.87, 22.6], [0.18, 6.09, 23.61], [2.22, 7.97, 23.67], [-3.83, 3.85, 25.4], [1.05, 1.24, 49.32], [-1.25, 2.39, 49.1], [-1.25, 2.39, 47.28], [-1.26, 2.39, 45.46], [1.04, 1.24, 45.26], [-1.25, 2.39, 43.12], [2.19, 9.28, 42.91], [1.04, 1.24, 41.09], [1.04, 1.24, 39.26], [-1.25, 2.39, 39.06], [1.04, 1.24, 36.89], [-1.25, 2.39, 36.69], [-1.25, 2.39, 34.86], [-1.25, 2.39, 33.04], [1.04, 1.24, 32.84], [-1.25, 2.37, 30.69], [2.19, 9.29, 30.52], [0.95, 1.19, 28.48], [0.83, 1.13, 26.61], [-1.27, 2.42, 26.27], [-0.1, 4.69, 49.32], [-2.4, 5.83, 49.1], [-2.4, 5.84, 47.28], [-2.4, 5.84, 45.46], [-0.1, 4.68, 45.26], [-2.4, 5.83, 43.12], [1.04, 1.24, 42.91], [-0.11, 4.68, 41.09], [-0.1, 4.68, 39.26], [-2.4, 5.83, 39.06], [-0.1, 4.68, 36.89], [-2.4, 5.83, 36.69], [-2.4, 5.83, 34.86], [-2.4, 5.83, 33.04], [-0.1, 4.68, 32.84], [-2.41, 5.82, 30.7], [1.05, 1.24, 30.31], [-0.14, 4.64, 28.67], [-0.19, 4.63, 26.84], [-2.31, 5.8, 26.64], [3.35, 5.83, 49.32], [1.05, 6.98, 49.1], [1.05, 6.98, 47.28], [1.04, 6.99, 45.46], [3.34, 5.83, 45.26], [1.04, 6.98, 43.12], [-1.25, 8.13, 42.91], [3.34, 5.83, 41.09], [3.34, 5.83, 39.26], [1.04, 6.98, 39.06], [3.34, 5.83, 36.89], [1.04, 6.98, 36.69], [1.04, 6.98, 34.86], [1.04, 6.98, 33.04], [3.34, 5.83, 32.84], [1.04, 6.96, 30.72], [-1.24, 8.14, 30.49], [3.25, 5.82, 28.72], [3.15, 5.72, 26.9], [1.14, 6.85, 26.64], [2.2, 9.28, 49.32], [-0.1, 10.43, 49.1], [-0.1, 10.43, 47.28], [-0.11, 10.43, 45.46], [2.19, 9.28, 45.26], [-0.1, 10.43, 43.12], [3.34, 5.83, 42.91], [2.19, 9.28, 41.09], [2.19, 9.28, 39.26], [-0.1, 10.43, 39.06], [2.19, 9.28, 36.89], [-0.1, 10.43, 36.69], [-0.11, 10.43, 34.86], [-0.1, 10.43, 33.04], [2.19, 9.28, 32.84], [-0.12, 10.45, 30.71], [3.35, 5.84, 30.52], [2.16, 9.27, 28.77], [2.23, 9.13, 26.98], [-0.51, 10.47, 26.71], [-1.25, 8.13, 49.32], [2.2, 3.54, 49.1], [2.2, 3.54, 47.28], [2.19, 3.54, 45.46], [-1.25, 8.13, 45.26], [2.19, 3.53, 43.12], [-0.1, 4.68, 42.91], [-1.25, 8.13, 41.09], [-1.25, 8.13, 39.26], [2.19, 3.53, 39.06], [-1.25, 8.13, 36.89], [2.19, 3.53, 36.69], [2.19, 3.53, 34.86], [2.19, 3.53, 33.04], [-1.25, 8.13, 32.84], [2.17, 3.54, 30.69], [-0.11, 4.69, 30.49], [-1.3, 8.12, 28.71], [-1.49, 8.16, 26.91], [1.95, 3.57, 26.39]], "relaxed_positions_A": [[1.78, 5.03, 6.68], [2.58, 3.06, 7.97], [-5.31, 5.41, 8.32], [1.27, 1.48, 9.46], [-1.27, 9.96, 9.36], [-2.8, 5.75, 10.7], [-0.02, 2.87, 10.82], [-1.44, 7.34, 12.12], [1.46, 4.16, 12.07], [0.0, 0.0, 13.42], [2.87, 2.87, 13.42], [4.14, 4.31, 14.74], [-4.14, 7.18, 14.74], [0.0, 2.87, 16.06], [-2.87, 5.75, 16.06], [1.44, 4.48, 17.39], [-1.44, 7.01, 17.39], [2.87, 2.87, 18.71], [0.0, 0.0, 18.71], [1.25, 1.43, 20.08], [-1.32, 10.1, 19.98], [-2.93, 5.54, 21.15], [0.03, 2.84, 21.55], [-1.42, 7.2, 22.22], [1.56, 4.07, 22.91], [-4.84, 6.21, 24.44], [-3.0, 7.87, 23.71], [-1.16, 8.19, 25.23], [-3.96, 5.03, 6.68], [2.58, 8.8, 7.97], [0.43, 5.41, 8.32], [1.27, 7.23, 9.46], [-1.27, 4.21, 9.36], [2.94, 5.75, 10.7], [-0.02, 8.61, 10.82], [-1.44, 1.6, 12.12], [1.46, 9.91, 12.07], [0.0, 5.75, 13.42], [-2.87, 2.87, 13.42], [-1.61, 4.31, 14.74], [1.61, 7.18, 14.74], [0.0, 8.62, 16.06], [2.87, 5.75, 16.06], [-4.31, 4.48, 17.39], [4.31, 7.01, 17.39], [-2.87, 2.87, 18.71], [0.0, 5.75, 18.71], [1.34, 7.14, 20.06], [-1.18, 4.18, 20.02], [3.01, 5.74, 21.57], [0.01, 8.68, 21.2], [-1.28, 1.53, 23.1], [1.38, 9.85, 22.62], [0.16, 6.06, 23.75], [2.23, 7.99, 23.75], [-3.76, 3.93, 25.4], [0.95, 1.26, 49.3], [-1.35, 2.41, 49.08], [-1.35, 2.41, 47.26], [-1.36, 2.41, 45.44], [0.94, 1.26, 45.24], [-1.35, 2.41, 43.09], [2.09, 9.3, 42.89], [0.94, 1.26, 41.07], [0.94, 1.26, 39.24], [-1.35, 2.41, 39.04], [0.94, 1.26, 36.87], [-1.35, 2.41, 36.67], [-1.35, 2.41, 34.84], [-1.35, 2.41, 33.02], [0.94, 1.26, 32.81], [-1.34, 2.41, 30.62], [2.08, 9.31, 30.54], [0.91, 1.24, 28.45], [0.85, 1.2, 26.58], [-1.26, 2.45, 26.23], [-0.2, 4.71, 49.3], [-2.5, 5.86, 49.08], [-2.5, 5.86, 47.26], [-2.5, 5.86, 45.44], [-0.2, 4.71, 45.24], [-2.5, 5.86, 43.09], [0.94, 1.26, 42.89], [-0.21, 4.71, 41.07], [-0.2, 4.71, 39.24], [-2.5, 5.86, 39.04], [-0.2, 4.71, 36.87], [-2.5, 5.86, 36.67], [-2.5, 5.86, 34.84], [-2.5, 5.86, 33.02], [-0.2, 4.71, 32.81], [-2.5, 5.85, 30.65], [0.96, 1.26, 30.3], [-0.16, 4.74, 28.59], [-0.1, 4.82, 26.76], [-2.3, 5.94, 26.55], [3.25, 5.86, 49.3], [0.95, 7.01, 49.08], [0.95, 7.01, 47.26], [0.94, 7.01, 45.44], [3.24, 5.86, 45.24], [0.94, 7.01, 43.09], [-1.35, 8.16, 42.89], [3.24, 5.86, 41.07], [3.24, 5.86, 39.24], [0.94, 7.01, 39.04], [3.24, 5.86, 36.87], [0.94, 7.01, 36.67], [0.94, 7.01, 34.84], [0.94, 7.01, 33.02], [3.24, 5.86, 32.81], [0.95, 6.99, 30.67], [-1.35, 8.16, 30.5], [3.22, 5.89, 28.67], [3.21, 5.9, 26.86], [1.18, 7.02, 26.58], [2.1, 9.31, 49.3], [-0.2, 10.46, 49.08], [-0.2, 10.46, 47.26], [-0.21, 10.46, 45.44], [2.09, 9.3, 45.24], [-0.2, 10.45, 43.09], [3.24, 5.86, 42.89], [2.09, 9.3, 41.07], [2.09, 9.3, 39.24], [-0.2, 10.45, 39.04], [2.09, 9.3, 36.87], [-0.2, 10.45, 36.67], [-0.21, 10.45, 34.84], [-0.2, 10.45, 33.02], [2.09, 9.3, 32.81], [-0.21, 10.47, 30.66], [3.24, 5.86, 30.49], [2.05, 9.33, 28.75], [2.41, 9.27, 27.01], [-0.48, 10.52, 26.66], [-1.35, 8.16, 49.3], [2.1, 3.56, 49.08], [2.1, 3.56, 47.26], [2.09, 3.56, 45.44], [-1.35, 8.15, 45.24], [2.09, 3.56, 43.09], [-0.2, 4.71, 42.89], [-1.35, 8.15, 41.07], [-1.35, 8.16, 39.24], [2.09, 3.56, 39.04], [-1.35, 8.16, 36.87], [2.09, 3.56, 36.67], [2.09, 3.56, 34.84], [2.09, 3.56, 33.02], [-1.35, 8.15, 32.81], [2.08, 3.56, 30.62], [-0.21, 4.7, 30.43], [-1.34, 8.12, 28.71], [-1.55, 8.31, 26.92], [1.98, 3.72, 26.28]], "largest_force_eV_per_A": 0.068}, "notes_on_the_results": {"warnings": ["MgGeP₂'s bare levels, and so the dipole, are those of its partly filled plane, and may be far from a real surface's. So may the line-up, where the crystals hardly bond.", "The joined cell has rearranged, moving an atom of P in MgGeP₂ by 3.1 Å, and another search could end elsewhere.", "Alone, the slab of MgGeP₂ has rearranged, moving an atom of P by 3.4 Å. Its bare levels are that slab's, and the work is measured against it."]}, "run_times": ["structure search with the learned potential PET-MAD and D3 (156 atoms): 314 s on 16 vCPUs (AMD EPYC).", "r²SCAN+rVV10 potentials and edges of a bulk crystal in our DFT code, 2 runs (5 to 8 atoms): 5 to 7 s each on 16 vCPUs (AMD EPYC, Intel Xeon).", "HSE06 band edges of a bulk crystal in our DFT code, 2 runs (5 to 8 atoms): 6 to 10 s each on 16 vCPUs (AMD EPYC).", "r²SCAN+rVV10 relaxation of a slab in our DFT code, 3 runs (56 to 156 atoms): 56 to 866 s each on 16 vCPUs (Intel Xeon).", "r²SCAN+rVV10 single point of a slab in our DFT code, 3 runs (56 to 156 atoms): 56 to 777 s each on 16 vCPUs (Intel Xeon)."]}